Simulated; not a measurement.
{"material": "amorphous Si₅₉Al₄₁ oxynitride with 39% N", "family": "silicate, aluminate and oxynitride glasses", "design": {"Al": 41, "Mg": 0, "Sr": 0, "La": 0, "Y": 0, "Sc": 0, "Ta": 0, "Ti": 0, "nitrogen": 39}, "nominal_atomic_percent": {"Si": 23.58, "Al": 16.39, "O": 36.62, "N": 23.41}, "method": "One small cell of this glass, which a learned potential quenched from the melt. r²SCAN in the DFT code relaxed the atoms without spin, in a cell whose volume the potential had set, and HSE06 was run on the result. A gap lies between a cell's highest filled and lowest empty levels at Γ, so tail and defect states count. The formation energy is from the elements' crystals and O₂ and N₂ molecules, with no correction. The quench is many orders of magnitude faster than any real melt's, and the glass has no hydrogen or pores, so a deposited film may be denser or lighter. This composition may crystallise, unmix or lose nitrogen when it is really melted.", "check_against_measurements": "None of these values has been checked against measurements.", "atoms_in_the_cell": {"Al": 13, "N": 19, "O": 29, "Si": 19}, "shows_crystalline_order": false, "formation_energy_ev_per_atom": -2.196, "r2scan_gap_ev": 3.518, "hse06_gap_ev": 4.46, "relaxation": {"converged": true, "steps": 5, "energy_change_ev": -0.083, "largest_force_left_ev_per_angstrom": 0.042}, "structure_from_the_learned_potential": {"cubic_cell_side_angstrom": 9.871, "positions_angstrom": {"Al": [[8.472, 0.717, 0.591], [1.454, 9.404, 5.33], [2.304, 7.086, 8.795], [2.315, 9.454, 0.041], [8.085, 5.682, 3.761], [6.835, 2.014, 8.279], [8.539, 7.572, 1.481], [2.972, 0.796, 2.536], [3.81, 5.9, 3.507], [0.533, 9.26, 2.693], [5.634, 7.112, 8.538], [6.986, 1.375, 4.83], [5.366, 9.81, 9.403]], "N": [[1.08, 3.311, 8.239], [5.766, 3.875, 1.439], [7.383, 6.383, 2.231], [4.212, 6.288, 5.248], [3.496, 2.566, 2.456], [8.506, 6.873, 5.128], [5.817, 5.593, 9.568], [7.107, 9.434, 5.277], [1.138, 0.704, 6.732], [8.96, 5.382, 7.584], [2.826, 7.601, 0.689], [2.36, 5.325, 2.563], [5.222, 2.775, 8.709], [1.057, 3.496, 1.152], [9.091, 4.232, 3.242], [0.43, 3.391, 5.922], [5.888, 1.442, 6.571], [8.469, 4.671, 0.459], [1.125, 5.808, 9.619]], "O": [[3.691, 0.288, 9.2], [8.636, 2.145, 1.495], [8.591, 1.907, 4.575], [4.664, 7.047, 2.598], [9.472, 0.489, 9.065], [0.492, 7.414, 2.092], [7.01, 4.976, 5.219], [3.163, 2.379, 6.624], [9.159, 8.684, 6.924], [4.426, 8.964, 5.881], [5.926, 2.021, 3.623], [4.865, 4.409, 3.866], [8.23, 2.792, 7.721], [8.626, 7.275, 9.625], [4.244, 9.61, 1.946], [2.088, 7.89, 5.955], [8.77, 9.3, 1.783], [3.32, 4.343, 9.655], [1.37, 8.609, 8.616], [6.883, 0.83, 9.634], [1.262, 2.682, 3.624], [1.553, 0.29, 1.434], [5.467, 8.172, 0.257], [3.802, 7.117, 7.823], [6.488, 6.597, 7.07], [5.931, 8.931, 7.912], [9.752, 9.102, 4.403], [5.032, 4.07, 6.538], [2.093, 9.755, 3.752]], "Si": [[1.697, 6.459, 1.448], [5.849, 9.56, 6.4], [5.085, 3.092, 2.79], [4.685, 2.61, 7.108], [8.54, 8.536, 5.385], [7.831, 6.028, 6.423], [6.86, 5.236, 1.044], [3.642, 7.555, 6.174], [9.475, 3.737, 7.38], [4.343, 8.071, 1.458], [1.712, 4.077, 9.586], [9.691, 3.052, 4.356], [5.344, 5.057, 5.362], [1.548, 2.357, 6.835], [0.255, 9.617, 7.829], [9.242, 3.615, 1.603], [9.178, 5.811, 9.256], [2.094, 3.562, 2.501], [4.97, 4.099, 9.745]]}}, "structure_relaxed_by_dft": {"cubic_cell_side_angstrom": 9.871, "positions_angstrom": {"Al": [[8.465, 0.725, 0.589], [1.473, 9.395, 5.337], [2.314, 7.101, 8.814], [2.299, 9.466, 0.058], [8.092, 5.696, 3.748], [6.835, 2.02, 8.26], [8.523, 7.571, 1.481], [2.977, 0.801, 2.549], [3.826, 5.907, 3.502], [0.539, 9.26, 2.697], [5.651, 7.128, 8.56], [6.999, 1.361, 4.827], [5.335, 9.836, 9.415]], "N": [[1.068, 3.293, 8.241], [5.779, 3.85, 1.416], [7.363, 6.383, 2.226], [4.245, 6.281, 5.246], [3.501, 2.573, 2.463], [8.536, 6.875, 5.123], [5.805, 5.59, 9.567], [7.114, 9.421, 5.294], [1.137, 0.705, 6.727], [8.943, 5.37, 7.588], [2.818, 7.617, 0.709], [2.362, 5.323, 2.572], [5.215, 2.775, 8.694], [1.054, 3.483, 1.155], [9.07, 4.227, 3.239], [0.424, 3.394, 5.908], [5.884, 1.428, 6.568], [8.468, 4.666, 0.46], [1.117, 5.811, 9.629]], "O": [[3.66, 0.29, 9.192], [8.624, 2.145, 1.508], [8.604, 1.888, 4.567], [4.65, 7.091, 2.626], [9.485, 0.508, 9.068], [0.478, 7.409, 2.085], [7.025, 4.985, 5.249], [3.15, 2.383, 6.605], [9.168, 8.686, 6.93], [4.425, 8.95, 5.887], [5.927, 2.023, 3.634], [4.911, 4.435, 3.818], [8.234, 2.779, 7.694], [8.604, 7.269, 9.622], [4.25, 9.64, 1.923], [2.099, 7.862, 5.934], [8.763, 9.3, 1.788], [3.309, 4.308, 9.666], [1.361, 8.609, 8.633], [6.874, 0.842, 9.627], [1.252, 2.665, 3.62], [1.548, 0.301, 1.453], [5.461, 8.185, 0.269], [3.8, 7.105, 7.823], [6.544, 6.661, 7.108], [5.918, 8.941, 7.934], [9.761, 9.119, 4.41], [5.034, 4.033, 6.492], [2.113, 9.729, 3.755]], "Si": [[1.697, 6.464, 1.456], [5.846, 9.549, 6.413], [5.102, 3.082, 2.773], [4.672, 2.589, 7.098], [8.555, 8.539, 5.39], [7.838, 6.052, 6.423], [6.848, 5.232, 1.042], [3.654, 7.541, 6.172], [9.474, 3.737, 7.371], [4.341, 8.089, 1.469], [1.703, 4.068, 9.587], [9.683, 3.051, 4.344], [5.351, 5.025, 5.332], [1.541, 2.362, 6.825], [0.258, 9.63, 7.831], [9.234, 3.615, 1.601], [9.165, 5.805, 9.253], [2.091, 3.56, 2.503], [4.963, 4.093, 9.741]]}}, "run_times": ["a learned potential's quench at 7 K/ps in LAMMPS, 4 melts to a run, 4 runs (398 to 400 atoms): 4,247 to 4,650 s each on 4 vCPUs (AMD EPYC).", "a learned potential's quench of 6 small cells in LAMMPS (80 atoms): 249 s on 4 vCPUs (AMD EPYC).", "r²SCAN relaxation, 6 runs (80 atoms): 14 to 29 s each on 16 vCPUs (AMD EPYC, Intel Xeon).", "r²SCAN single point, 6 runs (80 atoms): 6 to 13 s each on 16 vCPUs (Intel Xeon).", "HSE06 single point, 6 runs (80 atoms): 20 to 26 s each on 16 vCPUs (Intel Xeon)."]}